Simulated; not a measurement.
{"material": "Nb", "structure_type": "bcc", "space_group": "Im-3m (229)", "method": "Plane-wave PAW DFT, on a perfect, fully ordered crystal. r²SCAN, PBEsol and RPBE each relaxed it at 0 K within its space group, and searched its primitive cell for a lower electronic or magnetic state. Each keeps its own lattice. The main method is r²SCAN, whose lattice and moments any further method takes, with no such search. Spin–orbit coupling is left out unless it's named. The values are thermal means at 295 K over the interpolated bands' Fermi surface, of both spins. ρλ is the resistivity times the mean free path if every state has the same path, and at equal specularity and reflection a lower one usually means that walls and grain boundaries cost less. Its mean is that of the mean conductivity. The ballistic conductance is per area of the named plane. Sheets are counted in the double-zone scheme where the space group sticks bands together. These values have no lab check of their own.", "conventional_cell_by_method": {"r²SCAN": {"a_A": 3.3034}, "PBEsol": {"a_A": 3.272}, "RPBE": {"a_A": 3.3295}}, "primitive_cell_in_r²SCAN": {"vectors_A": [[-1.6517, 1.6517, 1.6517], [1.6517, -1.6517, 1.6517], [1.6517, 1.6517, -1.6517]], "fractional_sites": [["Nb", 0.0, 0.0, 0.0]]}, "doubts": ["Some of these results are doubtful; see the notes after them."], "by_method": {"r²SCAN": {"rho_lambda_1e-16_ohm_m2": 3.96, "ballistic_conductance_1e15_S_m2": {"(001)": 1.93, "(110)": 1.87, "(111)": 1.88, "mean over all planes": 1.89}, "area_of_both_spins_per_A2": 77.2, "mean_speed_1e5_m_s": 6.95, "states_per_eV_and_atom": 1.4}, "PBEsol": {"rho_lambda_1e-16_ohm_m2": 3.84, "ballistic_conductance_1e15_S_m2": {"(001)": 1.99, "(110)": 1.93, "(111)": 1.94, "mean over all planes": 1.95}, "area_of_both_spins_per_A2": 79.6, "mean_speed_1e5_m_s": 6.93, "states_per_eV_and_atom": 1.42}, "RPBE": {"rho_lambda_1e-16_ohm_m2": 4.02, "ballistic_conductance_1e15_S_m2": {"(001)": 1.9, "(110)": 1.85, "(111)": 1.85, "mean over all planes": 1.87}, "area_of_both_spins_per_A2": 76.1, "mean_speed_1e5_m_s": 6.5, "states_per_eV_and_atom": 1.52}, "r²SCAN with spin–orbit coupling": {"rho_lambda_1e-16_ohm_m2": 3.96, "ballistic_conductance_1e15_S_m2": {"(001)": 1.93, "(110)": 1.87, "(111)": 1.87, "mean over all planes": 1.89}, "area_of_both_spins_per_A2": 77.1, "mean_speed_1e5_m_s": 6.92, "states_per_eV_and_atom": 1.4}, "LAK": {"rho_lambda_1e-16_ohm_m2": 4.02, "ballistic_conductance_1e15_S_m2": {"(001)": 1.91, "(110)": 1.84, "(111)": 1.85, "mean over all planes": 1.87}, "area_of_both_spins_per_A2": 76.1, "mean_speed_1e5_m_s": 6.91, "states_per_eV_and_atom": 1.37}, "TASK": {"rho_lambda_1e-16_ohm_m2": 3.96, "ballistic_conductance_1e15_S_m2": {"(001)": 1.93, "(110)": 1.87, "(111)": 1.88, "mean over all planes": 1.9}, "area_of_both_spins_per_A2": 77.2, "mean_speed_1e5_m_s": 7.37, "states_per_eV_and_atom": 1.32}, "HSE06": {"rho_lambda_1e-16_ohm_m2": 4.04, "ballistic_conductance_1e15_S_m2": {"(001)": 1.9, "(110)": 1.83, "(111)": 1.84, "mean over all planes": 1.86}, "area_of_both_spins_per_A2": 75.7, "mean_speed_1e5_m_s": 7.79, "states_per_eV_and_atom": 1.2}}, "mean_rho_lambda": {"range_across_methods_as_percent_of_their_mean": 5.0, "over_copper's_in_the_same_functional": {"r²SCAN": 0.603, "PBEsol": 0.589, "RPBE": 0.581, "r²SCAN with spin–orbit coupling": 0.602, "LAK": 0.61, "TASK": 0.602, "HSE06": 0.614}}, "sheets_in_r²SCAN_at_0_K_with_at_least_1_percent_of_the_area": [{"copies": 1, "form": "open", "percent_of_the_area": 41.0, "mean_speed_1e5_m_s": 6.64}, {"copies": 1, "form": "closed, around holes", "percent_of_the_area": 10.0, "mean_speed_1e5_m_s": 4.67}, {"copies": 6, "form": "closed, around holes", "percent_of_the_area": 49.0, "mean_speed_1e5_m_s": 7.68}], "percent_of_the_projected_states_within_0.1_eV_of_the_Fermi_level_in_r²SCAN": {"Nb s": 10, "Nb p": 5, "Nb d": 85}, "notes_on_the_results": {"doubts": ["In r²SCAN, RPBE and r²SCAN with spin–orbit coupling the program warned that its phonons hadn't converged with their meshes."]}, "run_times": ["r²SCAN relaxation of the crystal, with a search for lower electronic states, in the DFT code (1 atoms): 15 s on 16 vCPUs (AMD EPYC).", "PBEsol relaxation of the crystal, with a search for lower electronic states, in the DFT code (1 atoms): 13 s on 32 vCPUs (AMD EPYC).", "RPBE relaxation of the crystal, with a search for lower electronic states, in the DFT code (1 atoms): 9 s on 32 vCPUs (AMD EPYC).", "r²SCAN Fermi surface, in the DFT code (1 atoms): 6 s on 16 vCPUs (AMD EPYC).", "PBEsol Fermi surface, in the DFT code (1 atoms): 5 s on 16 vCPUs (AMD EPYC).", "RPBE Fermi surface, in the DFT code (1 atoms): 4 s on 16 vCPUs (AMD EPYC).", "r²SCAN with spin–orbit coupling Fermi surface, in the DFT code (1 atoms): 6 s on 16 vCPUs (AMD EPYC).", "LAK Fermi surface, in the DFT code (1 atoms): 5 s on 16 vCPUs (AMD EPYC).", "TASK Fermi surface, in the DFT code (1 atoms): 5 s on 16 vCPUs (AMD EPYC).", "HSE06 Fermi surface, in the DFT code (1 atoms): 7 s on 16 vCPUs (AMD EPYC)."]}